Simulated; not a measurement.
{"subject": "Diffusion of Zn along the Σ5 (210)[001] symmetric tilt boundary of Ir (fcc)", "series": ["Solutes and the host's own atoms diffusing along the Σ5 (210)[001] symmetric tilt boundary of Ir (fcc), in which the moving element changes", "Diffusion of Zn along grain boundaries of Ir (fcc), in which the boundary changes", "Diffusion of Zn along the Σ5 (210)[001] symmetric tilt boundary of metals, in which the host changes"], "method": "Plane-wave PAW r²SCAN, at a cutoff of 570 eV, with no spin–orbit coupling, zero-point energy, tunnelling or entropy. The periodic cell has 150 sites and one defect, 8.6 Å from its images. Its size is fixed, as are the atoms at its second boundary, 13.3 Å away. The perfect crystal's cell has 108 sites, and meshes that are about as dense. A learned potential proposed the defect's forms and the hops between them, some of several atoms at once, within about 4.5 Å of the boundary. An optimiser of ours then relaxed on r²SCAN's forces the forms that might be lowest, and the forms and saddles of the lowest routes, aiming at 0.03 eV/Å, on 5 k-points and with a Gaussian smearing of 0.25 eV. Those runs had no spin. It passed by those of the host's hops that the potential, corrected by the case's DFT results, put about 0.3 eV or more under their route's top. Hops in which atoms pass from site to site in a ring round the cell were left out. Each relaxed hop was traced from end to end, in steps that move no atom by more than about 1 Å, so a short one may have no points but its ends and its top. No frequencies were calculated. Each energy is a single point on 25 k-points, with a search for lower electronic states, extrapolated from a smearing of 0.15 eV. There the program solves a few k-points and interpolates to the rest, and the search's trials take a coarser mesh. The other methods are such single points on r²SCAN's deciding structures, on 25 k-points, scaled to their own volume of Ir: PBEsol (330 eV, lengths × 0.9959) and RPBE (330 eV, lengths × 1.011). Lengths, charges and moments are r²SCAN's. A route is a chain of hops that carries Zn on without end, at least partly along the named direction, and its migration barrier is its highest point over that defect's lowest form. A guest and its vacancy or extra atom travel together, within about half the cell's width, so routes on which they part are left out. Each activation energy counts from the lowest state in its own cell, so where the boundary binds the mover it can have a higher one than the crystal and still carry more. An activation energy adds the cost of forming that defect from the lowest state of Zn in the same cell, with the host's atoms taken from or given to the perfect crystal.", "known_errors": "In random cases without a gap, a second search, twice as hard and on another potential, changed the easiest direction's value by 0.03 eV on average (2% of the mean value), and by over 0.1 eV in 4 of 32, and the other direction's by 0.02 eV on average (1% of the mean value), and by over 0.1 eV in 3 of 32. In tests, mostly of metals' grain boundaries, a new search in a cell of about twice the area changed the easiest direction's value by 0.15 eV on average (8% of the mean value), and by over 0.1 eV in 7 of 12, and the other direction's by 0.13 eV on average (6% of the mean value), and by over 0.1 eV in 3 of 11. One ordered boundary or interface at 0 K isn't a real one, which is more disordered and has many routes.", "lab_check": "This sort missed its lab check, of activation energies in metals. Differences between guests in one metal were off by 0.41 eV, or 148% of their measured size. Differences between metals' self-diffusion were off by 0.50 eV, or 54% of their measured size. Most guests' measurements are of the triple product, which includes segregation, and were compared with the route's top over the guest in the perfect crystal. The median of three of our higher-energy boundaries stood for a polycrystal. Each was taken in its easiest direction, though a real polycrystal needs the harder ones too.", "clean_boundary": {"method": "r²SCAN", "crystal": "fcc", "sigma": 5, "disorientation_deg": 36.87, "energy_J_m2": 1.634, "excess_volume_A": 0.4, "work_of_separation_J_m2": 5.07, "roomiest_hole_radius_A": 2.25, "roomiest_hole_radius_in_the_bulk_A": 1.92, "repeat_in_coincidence_cells": 1, "found_by": "A search of 5,099 trials on interatomic potentials, ranked by the learned PET-MAD, varied the grains' slide, the boundary's number of atoms and its repeat, at the crystal's composition. r²SCAN relaxed the lowest candidates, and this is the lowest of those that ended soundly, or the simplest that ties with it."}, "in_the_perfect_crystal": [{"defect": "Zn on a site", "searched": {"PET-MAD": {"starts": 5, "forms": 1}, "r²SCAN": {"forms": 1}}, "forms": [{"form": "A", "Zn": {"neighbours_A": {"Ir": [2.72, 2.72, 2.72, 2.72, 2.72, 2.72, 2.72, 2.72, 2.72, 2.72, 2.72, 2.72]}, "next_atom_beyond_those_A": 3.83, "Voronoi_volume_A3": 14.3, "from_the_nearest_Ir_site_A": 0.0, "Bader_charge_e": 0.7}, "over_the_lowest_form_eV": {"r²SCAN": 0.0}}], "lowest_form_over_the_lowest_state_of_Zn_here_eV": {"r²SCAN": 0.0, "PBEsol": 0.0, "RPBE": 0.0}}, {"defect": "Zn in place of Ir, with one Ir vacancy", "searched": {"PET-MAD": {"starts": 20, "forms": 5, "paths": 12}, "r²SCAN": {"forms": 4, "paths": 2, "further_tops_looked_at": 1}}, "forms": [{"form": "A", "Zn": {"neighbours_A": {"Ir": [2.71, 2.71, 2.71, 2.71, 2.72, 2.72, 2.73, 2.74, 2.74, 2.74, 2.75, 2.78]}, "next_atom_beyond_those_A": 3.8, "Voronoi_volume_A3": 14.4, "from_the_nearest_Ir_site_A": 0.03, "Bader_charge_e": 0.71}, "emptiest_Ir_site_before_it_was_emptied": {"neighbours_A": {"Ir": [2.72, 2.72, 2.72, 2.72, 2.72, 2.72, 2.72, 2.72, 2.72, 2.72, 2.72, 2.72]}, "next_atom_beyond_those_A": 3.84, "Voronoi_volume_A3": 14.2}, "nearest_atom_to_that_site_now_A": 2.65, "Zn_to_that_A": 5.4, "over_the_lowest_form_eV": {"r²SCAN": 0.0}}, {"form": "B", "Zn": {"neighbours_A": {"Ir": [2.66, 2.66, 2.66, 2.66, 2.71, 2.71, 2.79, 2.79, 2.79, 2.79, 2.85]}, "next_atom_beyond_those_A": 3.7, "Voronoi_volume_A3": 15.7, "from_the_nearest_Ir_site_A": 0.14, "Bader_charge_e": 0.67}, "emptiest_Ir_site_before_it_was_emptied": {"neighbours_A": {"Ir": [2.72, 2.72, 2.72, 2.72, 2.72, 2.72, 2.72, 2.72, 2.72, 2.72, 2.72, 2.72]}, "next_atom_beyond_those_A": 3.84, "Voronoi_volume_A3": 14.2}, "nearest_atom_to_that_site_now_A": 2.58, "Zn_to_that_A": 2.58, "over_the_lowest_form_eV": {"r²SCAN": 0.04}}, {"form": "C", "Zn": {"neighbours_A": {"Ir": [2.71, 2.71, 2.72, 2.72, 2.72, 2.72, 2.73, 2.73, 2.73, 2.73, 2.74, 2.74]}, "next_atom_beyond_those_A": 3.83, "Voronoi_volume_A3": 14.3, "from_the_nearest_Ir_site_A": 0.01, "Bader_charge_e": 0.69}, "emptiest_Ir_site_before_it_was_emptied": {"neighbours_A": {"Ir": [2.72, 2.72, 2.72, 2.72, 2.72, 2.72, 2.72, 2.72, 2.72, 2.72, 2.72, 2.72]}, "next_atom_beyond_those_A": 3.84, "Voronoi_volume_A3": 14.2}, "nearest_atom_to_that_site_now_A": 2.67, "Zn_to_that_A": 4.71, "over_the_lowest_form_eV": {"r²SCAN": 0.06}}], "lowest_form_over_the_lowest_state_of_Zn_here_eV": {"r²SCAN": 1.63, "PBEsol": 1.88, "RPBE": 1.54}, "main_hops": [{"hop": 1, "between_forms": ["B", "B"], "atoms_that_move_A": [["Zn", 2.44]], "Zn_at_the_top": {"neighbours_A": {"Ir": [2.44, 2.44, 2.44, 2.44]}, "next_atom_beyond_those_A": 2.99, "Voronoi_volume_A3": 17.7, "Bader_charge_e": 0.65}, "top_over_its_two_ends_eV": {"r²SCAN": [0.55, 0.55]}, "top_over_the_lowest_form_eV": {"r²SCAN": 0.59}}, {"hop": 2, "between_forms": ["B", "B"], "atoms_that_move_A": [["Ir", 2.71]], "Ir_at_the_top": {"neighbours_A": {"Ir": [2.46, 2.5, 2.52, 2.84, 2.84, 3.0, 3.01], "Zn": [2.46]}, "next_atom_beyond_those_A": 3.54, "Voronoi_volume_A3": 17.8, "Bader_charge_e": -0.02}, "top_over_its_two_ends_eV": {"r²SCAN": [2.43, 2.43]}, "top_over_the_lowest_form_eV": {"r²SCAN": 2.48}}], "lowest_route_in_any_direction": {"hops_in_a_repeat": 4, "repeat_A": 2.72, "highest_hop": 2, "migration_barrier_eV": {"r²SCAN": 2.48, "PBEsol": 2.56, "RPBE": 2.33}}}, {"defect": "Zn as an interstitial, or on a site beside an interstitial Ir atom", "not_calculated": "The learned potential put this defect's forms, and any routes that it found, over 1 eV above another's."}], "at_the_boundary": [{"defect": "Zn on a site", "searched": {"PET-MAD": {"starts": 26, "forms": 10}, "r²SCAN": {"forms": 6}}, "forms": [{"form": "A", "Zn": {"height_A": 1.27, "neighbours_A": {"Ir": [2.41, 2.57, 2.6, 2.6, 2.69, 2.69, 2.72, 2.75, 2.96, 2.96]}, "next_atom_beyond_those_A": 3.65, "Voronoi_volume_A3": 15.1, "from_the_nearest_Ir_site_A": 0.08, "Bader_charge_e": 0.6}, "over_the_lowest_form_eV": {"r²SCAN": 0.0}}], "lowest_form_over_the_lowest_state_of_Zn_here_eV": {"r²SCAN": 0.0, "PBEsol": 0.0, "RPBE": 0.0}}, {"defect": "Zn in place of Ir, with one Ir vacancy", "searched": {"PET-MAD": {"starts": 224, "forms": 249, "paths": 1503}, "r²SCAN": {"forms": 44, "paths": 24, "further_tops_looked_at": 54}}, "forms": [{"form": "A", "Zn": {"height_A": 0.62, "neighbours_A": {"Ir": [2.66, 2.75, 2.75, 2.86, 2.88, 2.88, 2.93, 2.93, 3.13]}, "next_atom_beyond_those_A": 3.55, "Voronoi_volume_A3": 19.7, "from_the_nearest_Ir_site_A": 0.61, "Bader_charge_e": 0.69}, "emptiest_Ir_site_before_it_was_emptied": {"height_A": 1.17, "neighbours_A": {"Ir": [2.41, 2.62, 2.62, 2.62, 2.64, 2.69, 2.69, 2.83, 2.85, 2.85]}, "next_atom_beyond_those_A": 3.68, "Voronoi_volume_A3": 14.9}, "nearest_atom_to_that_site_now_A": 1.79, "Zn_to_that_A": 1.79, "over_the_lowest_form_eV": {"r²SCAN": 0.0}}, {"form": "B", "Zn": {"height_A": 1.27, "neighbours_A": {"Ir": [2.4, 2.56, 2.6, 2.6, 2.69, 2.69, 2.71, 2.76, 2.95, 2.97]}, "next_atom_beyond_those_A": 3.63, "Voronoi_volume_A3": 15.0, "from_the_nearest_Ir_site_A": 0.09, "Bader_charge_e": 0.6}, "emptiest_Ir_site_before_it_was_emptied": {"height_A": 1.17, "neighbours_A": {"Ir": [2.41, 2.62, 2.62, 2.62, 2.64, 2.69, 2.69, 2.83, 2.85, 2.85]}, "next_atom_beyond_those_A": 3.68, "Voronoi_volume_A3": 14.9}, "nearest_atom_to_that_site_now_A": 2.2, "Zn_to_that_A": 5.21, "over_the_lowest_form_eV": {"r²SCAN": 0.15}}, {"form": "C", "Zn": {"height_A": 1.27, "neighbours_A": {"Ir": [2.4, 2.54, 2.59, 2.61, 2.66, 2.71, 2.71, 2.76, 2.94, 2.95]}, "next_atom_beyond_those_A": 3.63, "Voronoi_volume_A3": 14.9, "from_the_nearest_Ir_site_A": 0.09, "Bader_charge_e": 0.59}, "emptiest_Ir_site_before_it_was_emptied": {"height_A": 1.23, "neighbours_A": {"Ir": [2.41, 2.62, 2.62, 2.63, 2.64, 2.69, 2.69, 2.81, 2.87, 2.87]}, "next_atom_beyond_those_A": 3.68, "Voronoi_volume_A3": 15.0}, "nearest_atom_to_that_site_now_A": 2.2, "Zn_to_that_A": 3.83, "over_the_lowest_form_eV": {"r²SCAN": 0.24}}, {"form": "D", "Zn": {"height_A": 0.09, "neighbours_A": {"Ir": [2.75, 2.79, 2.8, 2.81, 2.81, 2.86, 2.86, 2.87, 2.91, 2.92, 2.92]}, "next_atom_beyond_those_A": 3.75, "Voronoi_volume_A3": 17.7, "from_the_nearest_Ir_site_A": 0.11, "Bader_charge_e": 0.63}, "emptiest_Ir_site_before_it_was_emptied": {"height_A": 1.23, "neighbours_A": {"Ir": [2.41, 2.62, 2.62, 2.63, 2.64, 2.69, 2.69, 2.81, 2.87, 2.87]}, "next_atom_beyond_those_A": 3.68, "Voronoi_volume_A3": 15.0}, "nearest_atom_to_that_site_now_A": 2.24, "Zn_to_that_A": 2.78, "over_the_lowest_form_eV": {"r²SCAN": 0.44}}, {"form": "E", "Zn": {"height_A": 1.57, "neighbours_A": {"Ir": [2.65, 2.67, 2.68, 2.72, 2.72, 2.75, 2.81, 2.84, 2.84, 2.94, 2.99]}, "next_atom_beyond_those_A": 3.45, "Voronoi_volume_A3": 16.1, "from_the_nearest_Ir_site_A": 0.27, "Bader_charge_e": 0.68}, "emptiest_Ir_site_before_it_was_emptied": {"height_A": 1.23, "neighbours_A": {"Ir": [2.41, 2.62, 2.62, 2.63, 2.64, 2.69, 2.69, 2.81, 2.87, 2.87]}, "next_atom_beyond_those_A": 3.68, "Voronoi_volume_A3": 15.0}, "nearest_atom_to_that_site_now_A": 2.17, "Zn_to_that_A": 3.79, "over_the_lowest_form_eV": {"r²SCAN": 0.47}}, {"form": "F", "Zn": {"height_A": 1.25, "neighbours_A": {"Ir": [2.41, 2.57, 2.62, 2.62, 2.69, 2.69, 2.71, 2.74, 2.98, 2.98]}, "next_atom_beyond_those_A": 3.66, "Voronoi_volume_A3": 15.2, "from_the_nearest_Ir_site_A": 0.12, "Bader_charge_e": 0.59}, "emptiest_Ir_site_before_it_was_emptied": {"height_A": 1.84, "neighbours_A": {"Ir": [2.62, 2.69, 2.69, 2.74, 2.74, 2.74, 2.75, 2.77, 2.77, 2.8, 2.8]}, "next_atom_beyond_those_A": 3.74, "Voronoi_volume_A3": 15.5}, "nearest_atom_to_that_site_now_A": 2.51, "Zn_to_that_A": 4.09, "over_the_lowest_form_eV": {"r²SCAN": 0.65}}, {"form": "G", "Zn": {"height_A": 1.6, "neighbours_A": {"Ir": [2.63, 2.67, 2.73, 2.74, 2.76, 2.82, 2.84, 2.84, 2.97, 2.98]}, "next_atom_beyond_those_A": 3.55, "Voronoi_volume_A3": 18.4, "from_the_nearest_Ir_site_A": 0.25, "Bader_charge_e": 0.69}, "emptiest_Ir_site_before_it_was_emptied": {"height_A": 0.02, "neighbours_A": {"Ir": [2.8, 2.8, 2.8, 2.8, 2.81, 2.83, 2.85, 2.85, 2.87, 2.87, 2.92, 2.94]}, "next_atom_beyond_those_A": 3.84, "Voronoi_volume_A3": 16.9}, "nearest_atom_to_that_site_now_A": 2.58, "Zn_to_that_A": 2.58, "over_the_lowest_form_eV": {"r²SCAN": 0.75}}, {"form": "H", "Zn": {"height_A": 1.26, "neighbours_A": {"Ir": [2.42, 2.59, 2.6, 2.61, 2.69, 2.7, 2.73, 2.77, 2.91]}, "next_atom_beyond_those_A": 3.65, "Voronoi_volume_A3": 16.5, "from_the_nearest_Ir_site_A": 0.04, "Bader_charge_e": 0.58}, "emptiest_Ir_site_before_it_was_emptied": {"height_A": 0.02, "neighbours_A": {"Ir": [2.8, 2.8, 2.8, 2.8, 2.81, 2.83, 2.85, 2.85, 2.87, 2.87, 2.92, 2.94]}, "next_atom_beyond_those_A": 3.84, "Voronoi_volume_A3": 16.9}, "nearest_atom_to_that_site_now_A": 2.78, "Zn_to_that_A": 2.88, "over_the_lowest_form_eV": {"r²SCAN": 0.78}}, {"form": "I", "Zn": {"height_A": 0.39, "neighbours_A": {"Ir": [2.3, 2.4, 2.51, 2.51, 2.55, 2.64, 2.88, 2.88]}, "next_atom_beyond_those_A": 3.32, "Voronoi_volume_A3": 15.6, "from_the_nearest_Ir_site_A": 2.01, "Bader_charge_e": 0.53}, "emptiest_Ir_site_before_it_was_emptied": {"height_A": 1.23, "neighbours_A": {"Ir": [2.41, 2.62, 2.62, 2.63, 2.64, 2.69, 2.69, 2.81, 2.87, 2.87]}, "next_atom_beyond_those_A": 3.68, "Voronoi_volume_A3": 15.0}, "nearest_atom_to_that_site_now_A": 2.14, "Zn_to_that_A": 2.14, "over_the_lowest_form_eV": {"r²SCAN": 1.2}}], "lowest_form_over_the_lowest_state_of_Zn_here_eV": {"r²SCAN": 1.22, "PBEsol": 1.31, "RPBE": 0.99}, "main_hops": [{"hop": 1, "between_forms": ["H", "D"], "atoms_that_move_A": [["Zn", 2.78]], "Zn_at_the_top": {"height_A": 0.83, "neighbours_A": {"Ir": [2.33, 2.38, 2.59, 2.68]}, "next_atom_beyond_those_A": 3.03, "Voronoi_volume_A3": 19.6, "Bader_charge_e": 0.62}, "top_over_its_two_ends_eV": {"r²SCAN": [0.53, 0.87]}, "top_over_the_lowest_form_eV": {"r²SCAN": 1.31}}, {"hop": 2, "between_forms": ["C", "I"], "atoms_that_move_A": [["Zn", 2.12]], "Zn_at_the_top": {"height_A": 0.69, "neighbours_A": {"Ir": [2.3, 2.34, 2.43, 2.49, 2.68, 2.87]}, "next_atom_beyond_those_A": 3.09, "Voronoi_volume_A3": 16.2, "Bader_charge_e": 0.54}, "top_over_its_two_ends_eV": {"r²SCAN": [1.2, 0.24]}, "top_over_the_lowest_form_eV": {"r²SCAN": 1.44}}, {"hop": 3, "between_forms": ["B", "F"], "atoms_that_move_A": [["Ir", 2.74]], "Ir_at_the_top": {"height_A": 1.11, "neighbours_A": {"Ir": [2.44, 2.54, 2.58, 2.58, 2.8, 2.89]}, "next_atom_beyond_those_A": 3.16, "Voronoi_volume_A3": 18.6, "Bader_charge_e": 0.05}, "top_over_its_two_ends_eV": {"r²SCAN": [1.38, 0.88]}, "top_over_the_lowest_form_eV": {"r²SCAN": 1.53}}, {"hop": 4, "between_forms": ["H", "one that isn't listed"], "atoms_that_move_A": [["Ir", 1.33]], "Ir_at_the_top": {"height_A": 0.87, "neighbours_A": {"Ir": [2.54, 2.59, 2.62, 2.76, 2.82, 2.84, 3.1]}, "next_atom_beyond_those_A": 3.26, "Voronoi_volume_A3": 19.4, "Bader_charge_e": 0.04}, "top_over_the_lowest_form_eV": {"r²SCAN": 1.75}}, {"hop": 5, "between_forms": ["one that isn't listed", "F"], "atoms_that_move_A": [["Ir", 1.83]], "Ir_at_the_top": {"height_A": 0.37, "neighbours_A": {"Ir": [2.53, 2.56, 2.57, 2.7, 2.79, 2.84, 3.23], "Zn": [2.95]}, "next_atom_beyond_those_A": 3.59, "Voronoi_volume_A3": 19.8, "Bader_charge_e": 0.03}, "top_over_the_lowest_form_eV": {"r²SCAN": 1.78}}, {"hop": 6, "between_forms": ["E", "G"], "atoms_that_move_A": [["Ir", 2.75]], "Ir_at_the_top": {"height_A": 0.78, "neighbours_A": {"Ir": [2.34, 2.44, 2.45]}, "next_atom_beyond_those_A": 2.8, "Voronoi_volume_A3": 19.4, "Bader_charge_e": 0.02}, "top_over_its_two_ends_eV": {"r²SCAN": [1.38, 1.1]}, "top_over_the_lowest_form_eV": {"r²SCAN": 1.85}}], "lowest_route_along_[001]": {"hops_in_a_repeat": 12, "repeat_A": {"[001]": 3.85, "[1-20]": 0.0}, "highest_hop": 3, "migration_barrier_eV": {"r²SCAN": 1.53, "PBEsol": 1.6, "RPBE": 1.53}}, "lowest_route_along_[1-20]": {"hops_in_a_repeat": 15, "repeat_A": {"[001]": 1.92, "[1-20]": 4.3}, "highest_hop": 6, "migration_barrier_eV": {"r²SCAN": 1.85, "PBEsol": 2.12, "RPBE": 1.77}}}, {"defect": "Zn as an interstitial, or on a site beside an interstitial Ir atom", "searched": {"PET-MAD": {"starts": 147, "forms": 30, "paths": 847}, "r²SCAN": {"forms": 5, "paths": 6, "further_tops_looked_at": 22}}, "forms": [{"form": "A", "Zn": {"height_A": 0.04, "neighbours_A": {"Ir": [2.36, 2.36, 2.48, 2.48, 2.49, 2.49, 2.56, 2.74, 2.75]}, "next_atom_beyond_those_A": 3.18, "Voronoi_volume_A3": 12.6, "from_the_nearest_Ir_site_A": 2.14, "Bader_charge_e": 0.51}, "over_the_lowest_form_eV": {"r²SCAN": 0.0}}, {"form": "B", "Zn": {"height_A": 1.28, "neighbours_A": {"Ir": [2.45, 2.48, 2.49, 2.58, 2.64, 2.65, 2.79, 2.83, 2.88]}, "next_atom_beyond_those_A": 3.1, "Voronoi_volume_A3": 14.7, "from_the_nearest_Ir_site_A": 0.28, "Bader_charge_e": 0.61}, "Ir_atom_farthest_off_a_site": {"height_A": 0.2, "neighbours_A": {"Ir": [2.36, 2.46, 2.53, 2.54, 2.57, 2.59, 2.75, 2.81, 2.94], "Zn": [2.49]}, "next_atom_beyond_those_A": 3.38, "Voronoi_volume_A3": 13.1, "from_the_nearest_Ir_site_A": 2.04}, "Zn_to_that_A": 2.49, "host_atoms_well_off_their_sites": 1, "over_the_lowest_form_eV": {"r²SCAN": 0.7}}, {"form": "C", "Zn": {"height_A": 0.02, "neighbours_A": {"Ir": [2.39, 2.39, 2.4, 2.4, 2.47, 2.47]}, "next_atom_beyond_those_A": 3.41, "Voronoi_volume_A3": 15.0, "from_the_nearest_Ir_site_A": 1.92, "Bader_charge_e": 0.54}, "host_atoms_well_off_their_sites": 2, "over_the_lowest_form_eV": {"r²SCAN": 1.38}}, {"form": "D", "Zn": {"height_A": 0.03, "neighbours_A": {"Ir": [2.32, 2.32, 2.54, 2.55, 2.55, 2.56, 2.56, 2.63, 2.63]}, "next_atom_beyond_those_A": 3.33, "Voronoi_volume_A3": 12.9, "from_the_nearest_Ir_site_A": 2.04, "Bader_charge_e": 0.52}, "host_atoms_well_off_their_sites": 2, "over_the_lowest_form_eV": {"r²SCAN": 1.68}}, {"form": "E", "Zn": {"height_A": 0.05, "neighbours_A": {"Ir": [2.4, 2.4, 2.45, 2.45, 2.49, 2.51, 2.56, 2.71, 2.85]}, "next_atom_beyond_those_A": 3.08, "Voronoi_volume_A3": 12.7, "from_the_nearest_Ir_site_A": 2.22, "Bader_charge_e": 0.53}, "host_atoms_well_off_their_sites": 1, "over_the_lowest_form_eV": {"r²SCAN": 2.25}}], "lowest_form_over_the_lowest_state_of_Zn_here_eV": {"r²SCAN": 0.98, "PBEsol": 0.93, "RPBE": 0.96}, "main_hops": [{"hop": 1, "between_forms": ["A", "B"], "atoms_that_move_A": [["Zn", 2.18], ["Ir", 2.16]], "Zn_at_the_top": {"height_A": 0.46, "neighbours_A": {"Ir": [2.36, 2.41, 2.5, 2.63, 2.64, 2.65, 2.67, 2.74, 2.98]}, "next_atom_beyond_those_A": 3.28, "Voronoi_volume_A3": 14.3, "Bader_charge_e": 0.56}, "top_over_its_two_ends_eV": {"r²SCAN": [1.48, 0.78]}, "top_over_the_lowest_form_eV": {"r²SCAN": 1.48}}, {"hop": 2, "between_forms": ["B", "B"], "atoms_that_move_A": [["Ir", 2.36], ["Ir", 2.36]], "Ir_at_the_top": {"height_A": 0.32, "neighbours_A": {"Zn": [2.4], "Ir": [2.43, 2.46, 2.51, 2.65, 2.74, 2.79, 2.8, 3.07]}, "next_atom_beyond_those_A": 3.44, "Voronoi_volume_A3": 14.9, "Bader_charge_e": -0.08}, "top_over_its_two_ends_eV": {"r²SCAN": [0.86, 0.86]}, "top_over_the_lowest_form_eV": {"r²SCAN": 1.56}}, {"hop": 3, "between_forms": ["C", "B"], "atoms_that_move_A": [["Zn", 2.05], ["Ir", 1.8]], "Zn_at_the_top": {"height_A": 1.01, "neighbours_A": {"Ir": [2.28, 2.35, 2.35, 2.56, 2.56, 2.62, 2.63]}, "next_atom_beyond_those_A": 3.2, "Voronoi_volume_A3": 14.2, "Bader_charge_e": 0.53}, "top_over_its_two_ends_eV": {"r²SCAN": [0.78, 1.46]}, "top_over_the_lowest_form_eV": {"r²SCAN": 2.16}}, {"hop": 4, "between_forms": ["A", "E"], "atoms_that_move_A": [["Ir", 2.03]], "Ir_at_the_top": {"height_A": 0.23, "neighbours_A": {"Ir": [2.37, 2.42, 2.52, 2.54, 2.61, 2.64, 2.65, 2.9, 2.97]}, "next_atom_beyond_those_A": 3.34, "Voronoi_volume_A3": 15.0, "Bader_charge_e": -0.04}, "top": "Its higher end, as no barrier was found between the two.", "top_over_its_two_ends_eV": {"r²SCAN": [2.24, 0.0]}, "top_over_the_lowest_form_eV": {"r²SCAN": 2.24}}, {"hop": 5, "between_forms": ["E", "D"], "atoms_that_move_A": [["Ir", 1.47]], "Ir_at_the_top": {"height_A": 0.81, "neighbours_A": {"Ir": [2.4, 2.46, 2.52, 2.57, 2.65, 2.72]}, "next_atom_beyond_those_A": 3.0, "Voronoi_volume_A3": 16.8, "Bader_charge_e": 0.07}, "top_over_its_two_ends_eV": {"r²SCAN": [0.01, 0.58]}, "top_over_the_lowest_form_eV": {"r²SCAN": 2.26}}], "lowest_route_along_[001]": {"hops_in_a_repeat": 3, "repeat_A": {"[001]": 3.84, "[1-20]": 0.0}, "highest_hop": 2, "migration_barrier_eV": {"r²SCAN": 1.56, "PBEsol": 1.69, "RPBE": 1.44}}, "lowest_route_along_[1-20]": {"hops_in_a_repeat": 5, "repeat_A": {"[001]": 1.92, "[1-20]": 4.3}, "highest_hop": 5, "migration_barrier_eV": {"r²SCAN": 2.26, "PBEsol": 2.45, "RPBE": 2.06}}}], "result": {"in the perfect crystal": {"carried_in_r²SCAN_by": "Zn in place of Ir, with one Ir vacancy", "activation_energy_eV": {"r²SCAN": 4.11, "PBEsol": 4.43, "RPBE": 3.88}}, "along [001]": {"carried_in_r²SCAN_by": "Zn as an interstitial, or on a site beside an interstitial Ir atom", "activation_energy_eV": {"r²SCAN": 2.54, "PBEsol": 2.62, "RPBE": 2.4}}, "along [1-20]": {"carried_in_r²SCAN_by": "Zn in place of Ir, with one Ir vacancy", "activation_energy_eV": {"r²SCAN": 3.07, "PBEsol": 3.38, "RPBE": 2.76}}, "segregation_energy_eV_negative_if_bound": {"r²SCAN": -0.37, "PBEsol": -0.44, "RPBE": -0.35}, "easiest_top_over_the_lowest_state_in_the_perfect_crystal_eV": {"r²SCAN": 2.17, "PBEsol": 2.18, "RPBE": 2.05}, "easiest_direction_less_the_perfect_crystal_eV": {"r²SCAN": -1.57, "PBEsol": -1.81, "RPBE": -1.48}, "agreement": "The methods agree on the sign. In r²SCAN, PBEsol and RPBE the activation energy is lower along the boundary. They span 0.33 eV, or 18% of the largest.", "with_the_segregation_energy_counted": {"about": "That difference plus the segregation energy is the change in the activation energy of the flux of Zn, while it's dilute and in equilibrium with the perfect crystal. A strongly bound one soon fills its sites, and then gains less.", "easiest_direction_less_the_perfect_crystal_eV": {"r²SCAN": -1.93, "PBEsol": -2.25, "RPBE": -1.83}, "agreement": "The methods agree on the sign. In r²SCAN, PBEsol and RPBE that flux has a lower activation energy along the boundary. They span 0.42 eV, or 19% of the largest."}, "log10_rates": {"about": "The common logarithm of (kT/h) exp(−E/kT), per second, with that activation energy as E. The prefactor is assumed, and entropies and correlation are left out, so it may be off by a few powers of ten.", "at_100_C": {"easiest direction": {"r²SCAN": -21.4, "PBEsol": -22.5, "RPBE": -19.5, "spread": 3.0}, "perfect crystal": {"r²SCAN": -42.6, "PBEsol": -46.9, "RPBE": -39.5, "spread": 7.4}}, "at_400_C": {"easiest direction": {"r²SCAN": -5.9, "PBEsol": -6.5, "RPBE": -4.8, "spread": 1.7}, "perfect crystal": {"r²SCAN": -17.6, "PBEsol": -20.0, "RPBE": -15.9, "spread": 4.1}}}}, "structures": {"of": "Zn as an interstitial, or on a site beside an interstitial Ir atom, at the boundary, relaxed in r²SCAN", "cell_A": [[9.6125, 4.2988, 0.0], [0.0, 8.5976, 0.0], [0.0, 0.0, 26.6006]], "boundary_at_z_A": 13.3, "symbols": "Ir Ir Ir Ir Ir Ir Ir Ir Ir Ir Ir Ir Ir Ir Ir Ir Ir Ir Ir Ir Ir Ir Ir Ir Ir Ir Ir Ir Ir Ir Ir Ir Ir Ir Ir Ir Ir Ir Ir Ir Ir Ir Ir Ir Ir Ir Ir Ir Ir Ir Ir Ir Ir Ir Ir Ir Ir Ir Ir Ir Ir Ir Ir Ir Ir Ir Ir Ir Ir Ir Ir Ir Ir Ir Ir Ir Ir Ir Ir Ir Ir Ir Ir Ir Ir Ir Ir Ir Ir Ir Ir Ir Ir Ir Ir Ir Ir Ir Ir Ir Ir Ir Ir Ir Ir Ir Ir Ir Ir Ir Ir Ir Ir Ir Ir Ir Ir Ir Ir Ir Ir Ir Ir Ir Ir Ir Ir Ir Ir Ir Ir Ir Ir Ir Ir Ir Ir Ir Ir Ir Ir Ir Ir Ir Ir Ir Ir Ir Ir Ir Zn", "lowest_form_A": [[3.84, 0.48, 1.17], [3.84, 3.02, 1.84], [3.84, 3.0, 24.7], [3.84, 0.45, 25.37], [1.92, 2.21, 26.58], [5.77, 4.78, 1.17], [5.77, 7.32, 1.84], [5.77, 7.3, 24.7], [5.77, 4.75, 25.37], [3.84, 6.51, 26.58], [7.69, 9.08, 1.17], [7.69, 11.62, 1.84], [7.69, 11.59, 24.7], [7.69, 9.05, 25.37], [5.77, 10.81, 26.58], [9.61, 4.78, 1.17], [9.61, 7.32, 1.84], [9.61, 7.3, 24.7], [9.61, 4.75, 25.37], [7.69, 6.51, 26.58], [11.54, 9.08, 1.17], [11.54, 11.62, 1.84], [11.54, 11.59, 24.7], [11.54, 9.05, 25.37], [9.61, 10.81, 26.58], [1.92, 1.3, 2.74], [1.92, 3.86, 3.63], [3.84, 2.16, 4.44], [1.92, 0.44, 5.31], [1.92, 3.02, 6.21], [3.85, 1.31, 6.99], [3.85, 3.88, 7.89], [1.93, 2.17, 8.77], [3.85, 0.47, 9.57], [3.85, 3.02, 10.48], [1.92, 1.29, 11.38], [3.85, 1.98, 13.29], [1.83, 3.79, 14.5], [1.92, 1.27, 15.17], [3.85, 2.99, 16.06], [3.85, 0.44, 16.96], [1.92, 2.14, 17.77], [3.85, 3.86, 18.65], [3.85, 1.28, 19.55], [1.92, 2.99, 20.33], [1.92, 0.41, 21.23], [3.85, 2.13, 22.1], [1.92, 3.83, 22.9], [1.92, 1.28, 23.8], [3.84, 5.6, 2.74], [3.84, 8.16, 3.62], [5.77, 6.46, 4.44], [3.84, 4.73, 5.31], [3.85, 7.32, 6.18], [5.77, 5.61, 6.98], [5.77, 8.19, 7.88], [3.85, 6.48, 8.7], [5.77, 4.76, 9.56], [5.77, 7.33, 10.46], [3.85, 5.66, 11.19], [3.85, 8.14, 12.06], [5.84, 6.43, 13.26], [3.85, 8.11, 14.48], [3.85, 5.64, 15.36], [5.77, 7.3, 16.08], [5.77, 4.74, 16.98], [3.85, 6.45, 17.84], [5.77, 8.17, 18.66], [5.77, 5.58, 19.56], [3.85, 7.3, 20.36], [3.84, 4.7, 21.23], [5.77, 6.43, 22.1], [3.84, 8.13, 22.91], [3.84, 5.57, 23.8], [5.77, 9.9, 2.74], [5.77, 12.45, 3.63], [7.69, 10.76, 4.44], [5.77, 9.03, 5.31], [5.77, 11.61, 6.21], [7.69, 9.91, 6.99], [7.7, 12.49, 7.89], [5.77, 10.76, 8.77], [7.69, 9.06, 9.57], [7.72, 11.61, 10.43], [5.77, 9.89, 11.38], [5.88, 12.42, 12.04], [7.69, 10.67, 13.27], [5.87, 12.39, 14.5], [5.77, 9.86, 15.17], [7.72, 11.59, 16.1], [7.69, 9.03, 16.96], [5.77, 10.74, 17.77], [7.7, 12.46, 18.65], [7.69, 9.88, 19.55], [5.77, 11.59, 20.33], [5.77, 9.01, 21.23], [7.69, 10.73, 22.1], [5.77, 12.43, 22.9], [5.77, 9.88, 23.8], [7.69, 5.6, 2.74], [7.69, 8.16, 3.63], [9.61, 6.46, 4.44], [7.69, 4.73, 5.31], [7.69, 7.31, 6.2], [9.61, 5.61, 6.99], [9.61, 8.19, 7.89], [7.68, 6.46, 8.75], [9.62, 4.76, 9.57], [9.59, 7.31, 10.43], [7.71, 5.6, 11.37], [7.69, 8.14, 12.06], [9.61, 6.38, 13.27], [7.69, 8.11, 14.48], [7.7, 5.57, 15.17], [9.59, 7.29, 16.1], [9.62, 4.73, 16.96], [7.68, 6.44, 17.79], [9.61, 8.16, 18.66], [9.61, 5.58, 19.55], [7.69, 7.29, 20.34], [7.69, 4.7, 21.23], [9.61, 6.43, 22.1], [7.69, 8.13, 22.91], [7.69, 5.58, 23.8], [9.61, 9.9, 2.74], [9.61, 12.46, 3.63], [11.54, 10.76, 4.43], [9.61, 9.03, 5.31], [9.62, 11.61, 6.2], [11.54, 9.91, 6.98], [11.54, 12.49, 7.88], [9.62, 10.76, 8.75], [11.53, 9.06, 9.56], [11.53, 11.63, 10.46], [9.6, 9.9, 11.37], [9.62, 12.43, 12.06], [11.46, 10.73, 13.26], [9.62, 12.41, 14.48], [9.6, 9.87, 15.17], [11.53, 11.6, 16.08], [11.53, 9.03, 16.98], [9.62, 10.74, 17.79], [11.54, 12.47, 18.66], [11.54, 9.88, 19.56], [9.62, 11.59, 20.34], [9.61, 9.0, 21.23], [11.54, 10.73, 22.1], [9.61, 12.43, 22.91], [9.61, 9.87, 23.8], [1.82, 3.82, 12.04], [3.85, 4.55, 13.26]], "top_of_the_easiest_route_A": [[3.84, 0.48, 1.17], [3.84, 3.02, 1.84], [3.84, 3.0, 24.7], [3.84, 0.45, 25.37], [1.92, 2.21, 26.58], [5.77, 4.78, 1.17], [5.77, 7.32, 1.84], [5.77, 7.3, 24.7], [5.77, 4.75, 25.37], [3.84, 6.51, 26.58], [7.69, 9.08, 1.17], [7.69, 11.62, 1.84], [7.69, 11.59, 24.7], [7.69, 9.05, 25.37], [5.77, 10.81, 26.58], [9.61, 4.78, 1.17], [9.61, 7.32, 1.84], [9.61, 7.3, 24.7], [9.61, 4.75, 25.37], [7.69, 6.51, 26.58], [11.54, 9.08, 1.17], [11.54, 11.62, 1.84], [11.54, 11.59, 24.7], [11.54, 9.05, 25.37], [9.61, 10.81, 26.58], [1.92, 1.28, 2.74], [1.92, 3.82, 3.62], [3.84, 2.12, 4.44], [1.92, 0.38, 5.31], [1.92, 2.95, 6.21], [3.84, 1.23, 6.99], [3.84, 3.8, 7.87], [1.92, 2.06, 8.77], [3.85, 0.34, 9.57], [3.91, 2.86, 10.41], [1.92, 1.09, 11.31], [3.98, 1.87, 13.14], [0.68, 4.19, 13.62], [1.92, 1.38, 15.16], [3.82, 3.1, 16.05], [3.84, 0.56, 16.96], [1.92, 2.25, 17.72], [3.84, 3.94, 18.63], [3.84, 1.36, 19.55], [1.92, 3.06, 20.31], [1.92, 0.46, 21.23], [3.85, 2.17, 22.1], [1.92, 3.86, 22.9], [1.92, 1.3, 23.8], [3.84, 5.58, 2.74], [3.85, 8.13, 3.63], [5.76, 6.41, 4.44], [3.85, 4.68, 5.3], [3.85, 7.25, 6.2], [5.77, 5.53, 7.0], [5.77, 8.09, 7.88], [3.85, 6.36, 8.77], [5.76, 4.64, 9.58], [5.77, 7.21, 10.46], [3.87, 5.45, 11.41], [3.87, 8.01, 12.03], [5.82, 6.39, 13.21], [3.86, 8.23, 14.49], [3.95, 5.76, 15.3], [5.78, 7.42, 16.12], [5.78, 4.85, 16.99], [3.84, 6.54, 17.81], [5.76, 8.25, 18.66], [5.77, 5.66, 19.55], [3.84, 7.36, 20.36], [3.85, 4.75, 21.22], [5.77, 6.47, 22.1], [3.84, 8.16, 22.91], [3.84, 5.59, 23.8], [5.77, 9.88, 2.74], [5.77, 12.42, 3.63], [7.69, 10.71, 4.44], [5.77, 8.98, 5.31], [5.77, 11.54, 6.2], [7.69, 9.83, 7.0], [7.69, 12.39, 7.88], [5.79, 10.65, 8.72], [7.7, 8.94, 9.58], [7.69, 11.51, 10.46], [5.79, 9.78, 11.34], [5.77, 12.3, 12.05], [7.64, 10.69, 13.21], [5.81, 12.54, 14.49], [5.78, 9.97, 15.16], [7.68, 11.72, 16.12], [7.68, 9.15, 16.99], [5.76, 10.84, 17.78], [7.7, 12.55, 18.66], [7.69, 9.96, 19.55], [5.76, 11.66, 20.33], [5.76, 9.06, 21.23], [7.69, 10.77, 22.1], [5.77, 12.46, 22.9], [5.77, 9.9, 23.81], [7.69, 5.58, 2.74], [7.69, 8.12, 3.63], [9.61, 6.42, 4.44], [7.69, 4.68, 5.31], [7.69, 7.25, 6.2], [9.61, 5.53, 6.99], [9.62, 8.1, 7.87], [7.67, 6.35, 8.72], [9.61, 4.64, 9.57], [9.55, 7.16, 10.41], [7.66, 5.48, 11.34], [7.7, 8.0, 12.05], [9.48, 6.16, 13.14], [7.65, 8.24, 14.49], [7.68, 5.67, 15.16], [9.63, 7.4, 16.05], [9.62, 4.86, 16.96], [7.7, 6.54, 17.79], [9.62, 8.24, 18.63], [9.62, 5.66, 19.55], [7.69, 7.36, 20.33], [7.69, 4.76, 21.23], [9.61, 6.47, 22.1], [7.69, 8.16, 22.9], [7.69, 5.6, 23.81], [9.61, 9.88, 2.74], [9.61, 12.42, 3.63], [11.54, 10.71, 4.44], [9.61, 8.98, 5.3], [9.61, 11.55, 6.2], [11.54, 9.84, 6.97], [11.54, 12.39, 7.89], [9.61, 10.65, 8.77], [11.54, 8.99, 9.5], [11.54, 11.46, 10.48], [9.58, 9.76, 11.4], [9.59, 12.31, 12.03], [11.54, 10.98, 13.33], [9.6, 12.53, 14.49], [9.51, 10.05, 15.3], [11.54, 11.68, 16.06], [11.54, 9.15, 16.94], [9.62, 10.84, 17.81], [11.54, 12.55, 18.66], [11.53, 9.95, 19.53], [9.62, 11.66, 20.36], [9.61, 9.05, 21.22], [11.54, 10.76, 22.09], [9.61, 12.46, 22.91], [9.61, 9.89, 23.8], [3.14, 4.18, 13.64], [1.92, 3.55, 11.67]]}, "run_times": ["search for forms and paths on the learned potential PET-MAD, 27 runs (107 to 151 atoms): 2 to 1,966 s each on 8 vCPUs (AMD EPYC, Intel Xeon).", "search for forms and paths on the learned potential PET-MAD, 3 runs (149 to 151 atoms): 3 to 4,858 s each on 16 vCPUs (AMD EPYC, Intel Xeon).", "force constants on the learned potential PET-MAD, from which DFT's optimiser starts, 28 runs (149 to 151 atoms): 44 to 304 s each on 8 vCPUs (AMD EPYC, Intel Xeon).", "r²SCAN relaxations of forms, paths and saddles in the DFT code, 37 runs (149 to 151 atoms): 25 to 221 s each on one H100.", "r²SCAN single point, with a search for lower electronic states, in the DFT code, 32 runs (107 to 151 atoms): 41 to 89 s each on one H100.", "PBEsol stresses of the perfect crystal, for its lattice, in the DFT code (1 atoms): 5 s on 16 vCPUs (AMD EPYC).", "PBEsol single point, with a search for lower electronic states, in the DFT code, 8 runs (149 to 151 atoms): 23 to 26 s each on one H100.", "RPBE stresses of the perfect crystal, for its lattice, in the DFT code (1 atoms): 5 s on 16 vCPUs (AMD EPYC).", "RPBE single point, with a search for lower electronic states, in the DFT code, 8 runs (149 to 151 atoms): 25 to 39 s each on one H100.", "r²SCAN single point, with a search for lower electronic states, in the DFT code, 2 runs (108 to 150 atoms): 49 to 64 s each on one H200.", "PBEsol single point, with a search for lower electronic states, in the DFT code (150 atoms): 23 s on one H200.", "RPBE single point, with a search for lower electronic states, in the DFT code (150 atoms): 28 s on one H200.", "r²SCAN relaxations of forms, paths and saddles in the DFT code, 6 runs (107 to 108 atoms): 356 to 1,026 s each on 8 vCPUs (AMD EPYC 9755, Intel Xeon).", "PBEsol single point, with a search for lower electronic states, in the DFT code, 5 runs (107 to 108 atoms): 145 to 291 s each on 8 vCPUs (AMD EPYC, Intel Xeon).", "RPBE single point, with a search for lower electronic states, in the DFT code, 5 runs (107 to 108 atoms): 153 to 405 s each on 8 vCPUs (AMD EPYC, AMD EPYC 9755, Intel Xeon)."]}